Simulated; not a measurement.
{"title": "Os dissolved in ordered TiAlN₂", "series": ["Guests in ordered TiAlN₂, between the sites", "Guests in ordered TiAlN₂, on the Al site", "Guests in ordered TiAlN₂, on the N site", "Guests in ordered TiAlN₂, on the Ti site", "Os in conducting nitrides, between the sites", "Os in conducting nitrides, on a metal's site", "Os in conducting nitrides, on a non-metal's site"], "method": "Plane-wave PAW DFT in our DFT code, in a neutral periodic cell of the ideal crystal, of fixed size, at 0 K, with no zero-point energy or spin–orbit coupling. The learned potential PET-OMat-S 1.0 proposed starting structures, and gives none of the values. r²SCAN relaxed them with quicker settings: a 2×2×2 k-mesh, a smearing of 0.2 eV, coarser grids, larger cores for a host's late metals, and plane waves that fade out around 390 eV. r²SCAN's energies are single points at those structures, on a 6×6×6 mesh (interpolated from a coarser one) with that cutoff at 570 eV and a search for lower electronic and magnetic states, and are extrapolated from a smearing of 0.1 eV to none. PBEsol, RPBE and optB86b-vdW gave single points on the coarse mesh, with spin only where r²SCAN has moments and with those structures stretched to each one's own lattice, and take r²SCAN's correction for the mesh.", "definitions": "A solution energy is that of putting one guest atom in the crystal, and is positive where that costs energy. The guest comes from hexagonal close-packed Os. A removed host atom joins its own pure element (hexagonal close-packed Ti; face-centred cubic Al; N₂ gas), so energies for different sites aren't for one equilibrium. A relaxation volume is by how much the defect would swell the crystal at a fixed shape (which the bulk modulus also assumes), from the cell's pressure. The strain energy is roughly what that swelling would take off the solution energy, and hasn't been taken off.", "known_errors": "These solution energies haven't been checked against measurements. In tests, a final mesh 1.6 times as dense moved 9 solution energies by 0.03 eV on average (0.9% of their size, and 0.06 eV at most). Cells of twice the size moved 15 solution energies by 0.05 eV on average (1.4% of their size, and 0.19 eV at most). VASP in our DFT code's place moved 9 solution energies by 0.01 eV on average (0.3% of their size, and 0.03 eV at most).", "host": {"name": "ordered TiAlN₂", "structure": "rock salt with its two metals in the γ-LiFeO₂ order, as a model of the random alloy", "space_group": "I4_1/amd (141)", "r²SCAN lattice constants, Å": [4.155, 4.155, 8.316], "r²SCAN bulk modulus, GPa": 278, "supercell": "128 sites, at least 11.75 Å from their images", "formation energy, eV per atom": {"r²SCAN": -1.56, "PBEsol": -1.51, "RPBE": -1.14, "optB86b-vdW": -1.54}, "r²SCAN mean Bader charges, e": {"Ti": 1.84, "Al": 2.54, "N": -2.19}}, "sites": {"on the Ti site": {"solution energy, eV": {"against pure Ti": {"r²SCAN": 5.13, "PBEsol": 4.96, "RPBE": 4.83, "optB86b-vdW": 5.0}}, "agreement": "r²SCAN, PBEsol, RPBE and optB86b-vdW put it from 4.83 to 5.13 eV, a spread of 6% of r²SCAN's value.", "in r²SCAN": {"guest's nearest atoms' distances, Å": {"N": [2.12, 2.12, 2.12, 2.12, 2.17, 2.17]}, "guest's Bader charge, e": 1.09, "guest's Bader volume, Å³": 12.6, "guest's moment, μB": 0.0, "relaxation volume, Å³": 0.5, "those distances in the perfect crystal, Å": {"N": [2.08, 2.08, 2.08, 2.08, 2.18, 2.18]}, "guest's distance from the site, Å": 0.0, "largest move of a host atom, Å": 0.04, "strain energy of the fixed cell, eV": 0.0, "atoms around the guest (x y z from it, Å)": "N 0.00 2.11 -0.11; N 0.00 -2.11 -0.11; N 2.11 0.00 0.11; N -2.11 0.00 0.11; N 0.00 0.00 -2.17; N 0.00 0.00 2.17; Ti 2.05 0.00 -2.05; Ti 0.00 2.05 2.05; Ti 0.00 -2.05 2.05; Ti -2.05 0.00 -2.05; Al 2.09 2.08 0.00; Al -2.09 2.09 0.00; Al 2.09 -2.09 0.00; Al -2.09 -2.09 0.00; Al 0.00 2.11 -2.09; Al -2.11 0.00 2.09; Al 0.00 -2.11 -2.09; Al 2.11 0.00 2.09"}}, "on the Al site": {"solution energy, eV": {"against pure Al": {"r²SCAN": 4.02, "PBEsol": 3.82, "RPBE": 3.77, "optB86b-vdW": 3.88}}, "agreement": "r²SCAN, PBEsol, RPBE and optB86b-vdW put it from 3.77 to 4.02 eV, a spread of 6% of r²SCAN's value.", "in r²SCAN": {"guest's nearest atoms' distances, Å": {"N": [2.11, 2.12, 2.15, 2.15, 2.15, 2.16]}, "guest's Bader charge, e": 1.04, "guest's Bader volume, Å³": 12.6, "guest's moment, μB": 0.0, "relaxation volume, Å³": 3.1, "those distances in the perfect crystal, Å": {"N": [1.98, 1.98, 2.08, 2.08, 2.08, 2.08]}, "guest's distance from the site, Å": 0.0, "largest move of a host atom, Å": 0.14, "strain energy of the fixed cell, eV": 0.01, "atoms around the guest (x y z from it, Å)": "N 0.00 0.00 2.11; N 0.00 0.00 -2.12; N 2.15 0.00 -0.16; N 0.00 -2.15 0.15; N -2.15 0.00 -0.15; N 0.00 2.15 0.15; Ti 2.05 0.00 1.98; Ti -2.05 0.00 1.98; Ti 0.00 -2.05 -1.99; Ti 0.00 2.06 -1.99; Ti 2.05 -2.06 0.00; Ti -2.06 -2.06 0.00; Ti 2.06 2.06 0.00; Ti -2.06 2.06 0.00; Al 0.00 -2.11 2.12; Al 0.00 2.11 2.12; Al 2.11 0.00 -2.12; Al -2.11 0.00 -2.12"}}, "on the N site": {"solution energy, eV": {"against pure N": {"r²SCAN": 10.36, "PBEsol": 10.24, "RPBE": 8.98, "optB86b-vdW": 10.08}}, "agreement": "r²SCAN, PBEsol, RPBE and optB86b-vdW put it from 8.98 to 10.36 eV, a spread of 13% of r²SCAN's value.", "in r²SCAN": {"guest's nearest atoms' distances, Å": {"Al": [2.2, 2.21, 2.66], "N": [2.21, 2.46, 2.48], "Ti": [2.23, 2.47, 2.67, 2.72]}, "guest's Bader charge, e": -2.0, "guest's Bader volume, Å³": 20.6, "guest's moment, μB": 0.0, "relaxation volume, Å³": 20.0, "those distances in the perfect crystal, Å": {"Al": [1.98, 2.08, 2.08], "Ti": [2.08, 2.08, 2.18]}, "guest's distance from the site, Å": 0.81, "largest move of a host atom, Å": 0.65, "strain energy of the fixed cell, eV": 0.3, "atoms around the guest (x y z from it, Å)": "Al 0.71 -0.96 1.85; Al 0.66 1.93 -0.85; N 0.36 1.65 1.43; Ti -1.98 -0.71 -0.74; N -1.80 -0.57 1.58; Ti 2.36 -0.54 -0.52; N -1.81 1.53 -0.70; Al 0.35 -2.58 -0.54; Ti 0.34 -0.56 -2.59; Ti -1.69 1.51 1.50; N 2.55 1.61 -0.71; N 0.38 1.59 -2.67; N 2.56 -0.61 1.69; N 0.39 -2.77 1.48; Ti 2.39 1.53 1.50; N -1.80 -2.69 -0.69; N -1.74 -0.56 -2.78"}}, "added, as an interstitial": {"solution energy, eV": {"r²SCAN": 10.55, "PBEsol": 10.41, "RPBE": 9.64, "optB86b-vdW": 10.18}, "agreement": "r²SCAN, PBEsol, RPBE and optB86b-vdW put it from 9.64 to 10.55 eV, a spread of 9% of r²SCAN's value.", "in r²SCAN": {"form": "The guest lies off the sites, 1.3 Å from the nearest. Empty or shared site: Al (1.3 Å from the guest). An atom of Al (2.2 Å from the guest) lies off the sites, 1.81 Å from an atom of N.", "guest's nearest atoms' distances, Å": {"N": [1.93, 1.99, 2.21], "Al": [2.16, 2.27], "Ti": [2.34, 2.44]}, "guest's Bader charge, e": -0.79, "guest's Bader volume, Å³": 16.5, "guest's moment, μB": 0.01, "relaxation volume, Å³": 28.4, "atoms around the guest (x y z from it, Å)": "N -1.63 -0.43 0.93; N 1.27 -0.38 -1.48; Al 1.49 -0.91 1.26; N 0.98 1.78 0.87; Al -1.49 -0.67 -1.58; Ti -1.26 1.75 0.90; Ti 1.01 1.70 -1.43; N -1.18 1.72 -1.44; Ti -1.08 -2.41 0.71; Ti 0.90 -2.39 -1.22; Ti -1.05 -0.43 2.76; N 1.07 -2.70 0.97; N 1.04 -0.46 2.96; N -1.21 -2.60 -1.47; N 3.19 -0.48 0.71; Al 3.13 -0.46 -1.30; Al 0.99 1.64 2.85", "strain energy of the fixed cell, eV": 0.61}}}, "run_times": ["r²SCAN relaxation of the perfect supercell, in our DFT code (128 atoms): 61 s on 16 vCPUs (AMD EPYC).", "r²SCAN single points at the full cutoff, on the fine mesh with a search for lower electronic states, and on the coarse mesh, in our DFT code (128 atoms): 1,390 s on 16 vCPUs (Intel Xeon).", "single points in PBEsol, RPBE, optB86b-vdW, in our DFT code (128 atoms): 119 s on 8 vCPUs (AMD EPYC).", "relaxations of a reference crystal or molecule in each functional, in our DFT code, 10 runs (1 to 8 atoms): 6 to 370 s each on 8 vCPUs (AMD EPYC, Intel Xeon).", "a search for single sites' forms with the learned potential PET-OMat-S 1.0, which only proposes structures, 3 runs (128 atoms): 66 to 108 s each on 4 vCPUs (AMD EPYC).", "r²SCAN relaxations of one site, in our DFT code, 3 runs (128 atoms): 136 to 223 s each on 8 vCPUs (AMD EPYC 9755).", "r²SCAN single points at the full cutoff, on the fine mesh with a search for lower electronic states, and on the coarse mesh, in our DFT code, 6 runs (128 to 129 atoms): 36 to 95 s each on one H100.", "single points in PBEsol, RPBE, optB86b-vdW, in our DFT code, 4 runs (128 to 129 atoms): 10 to 44 s each on one H100.", "a search for forms and paths with the learned potential PET-OMat-S 1.0, which only proposes structures (129 atoms): 1,258 s on 8 vCPUs (AMD EPYC).", "a stretch of the search for the lowest path, which is many r²SCAN relaxations and elastic bands, in our DFT code (129 atoms): 191 s on one H100."]}